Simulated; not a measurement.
{"formula": "La3PdGa5O14", "space_group": "P321", "property": "phonon spectrum", "method": {"name": "harmonic phonons by finite displacements in r²SCAN", "program": "Our DFT code for the forces and phonopy 4.13 for the interpolation, with our own scripts for the force constants and sums", "known_error": "In our tests of r²SCAN, 11 of 136 crystals with a measured structure had an imaginary mode, and in 7 crystals whose lowest mode was at 20i to 73i cm⁻¹, VASP's lay within 9 cm⁻¹ of it."}, "notes": ["The LO–TO splitting is from Born charges and ε∞ found by perturbation theory in our DFT code with r²SCAN.", "The zone's boundary is listed only where a wave doubles the cell.", "A negative frequency is an imaginary one.", "Wavevectors q are in the reciprocal axes of the conventional cell.", "The remaining notes are on the crystal's structure and ground state.", "In our tests on compounds of Rh, Ir, Pd, Pt or Au with oxygen or a halogen, the gap in r²SCAN was typically 30 to 50% narrower than HSE06's, which may itself be too wide."], "caution": "Some of these results are doubtful; see the notes after them.", "structure": {"cell": {"a": 8.23, "c": 5.162}, "sites": [["La", "3e", 0.4221, 0, 0], ["Pd", "1a", 0, 0, 0], ["Ga", "2d", "1/3", "2/3", 0.4696], ["Ga", "3f", 0.7586, 0, 0.5], ["O", "2d", "1/3", "2/3", 0.8193], ["O", "6g", 0.0814, 0.2206, 0.7615], ["O", "6g", 0.1475, 0.6905, 0.305]], "relaxed_in": "r²SCAN", "starting_structure": "a guess, made by putting other elements into another crystal's structure, and relaxing or resizing it with learned potentials"}, "values": {"has_imaginary_modes": null, "highest_frequency_cm-1": 764, "optical_frequencies_at_gamma_cm-1": [-6, 85, 85, 92, 92, 96, 106, 106, 112, 112, 113, 141, 141, 145, 173, 175, 175, 186, 189, 189, 201, 209, 228, 230, 230, 236, 236, 257, 257, 257, 290, 290, 296, 296, 308, 308, 322, 345, 358, 358, 455, 455, 455, 471, 471, 491, 491, 501, 505, 549, 550, 550, 630, 630, 645, 652, 652, 656, 660, 692, 708, 708, 726, 726, 748, 764], "frequencies_at_zone_boundary_cm-1": {"M": [48, 50, 53, 63, 66, 74, 77, 95, 101, 112, 117, 120, 130, 139, 143, 144, 148, 152, 163, 172, 178, 190, 192, 204, 221, 221, 228, 235, 239, 244, 253, 258, 265, 277, 284, 291, 308, 312, 315, 332, 347, 355, 392, 452, 460, 460, 476, 477, 493, 499, 503, 508, 550, 555, 564, 633, 635, 640, 657, 660, 666, 684, 696, 707, 711, 722, 741, 756, 758], "A": [63, 63, 80, 80, 89, 89, 89, 102, 106, 106, 107, 115, 115, 133, 135, 135, 169, 169, 172, 172, 180, 185, 185, 202, 202, 221, 221, 237, 237, 238, 244, 244, 246, 260, 289, 289, 305, 305, 312, 312, 351, 351, 360, 456, 470, 470, 478, 478, 500, 506, 506, 520, 520, 527, 563, 644, 644, 648, 648, 648, 679, 691, 691, 693, 724, 724, 728, 755, 761], "L": [65, 68, 79, 87, 88, 95, 95, 97, 104, 107, 110, 117, 131, 136, 143, 150, 156, 162, 163, 179, 180, 189, 194, 196, 201, 211, 212, 221, 224, 244, 246, 258, 263, 269, 281, 297, 302, 309, 314, 328, 338, 340, 368, 457, 467, 471, 475, 478, 496, 496, 503, 508, 534, 546, 565, 632, 642, 646, 651, 664, 666, 684, 687, 711, 723, 726, 729, 752, 752]}, "dispersion_cm-1": {"(ζ, 0, 0)": {"ζ = 0": [-6, 0, 0, 0, 85, 86, 92, 96, 102, 106, 107, 111, 113, 123, 141, 145, 150, 173, 175, 180, 186, 189, 190, 201, 209, 228, 230, 235, 236, 250, 257, 257, 264, 290, 293, 295, 296, 308, 322, 332, 345, 358, 392, 455, 455, 462, 471, 473, 491, 501, 505, 510, 549, 550, 568, 630, 637, 645, 652, 656, 660, 692, 702, 708, 709, 726, 736, 748, 764], "ζ = 1/12*": [-7, 8, 14, 21, 84, 85, 91, 96, 100, 104, 107, 114, 116, 123, 141, 144, 150, 172, 175, 180, 185, 188, 190, 201, 210, 229, 230, 235, 236, 250, 253, 260, 264, 289, 293, 295, 296, 308, 321, 333, 345, 358, 392, 455, 455, 462, 471, 473, 491, 500, 504, 510, 549, 551, 568, 630, 637, 645, 653, 657, 660, 691, 702, 708, 709, 726, 736, 749, 764], "ζ = 1/4*": [20, 29, 33, 59, 75, 81, 84, 94, 99, 102, 111, 122, 125, 131, 140, 143, 151, 162, 173, 177, 180, 185, 194, 199, 216, 227, 231, 234, 237, 246, 252, 259, 269, 282, 289, 293, 300, 311, 317, 335, 346, 356, 392, 453, 457, 463, 474, 475, 492, 500, 504, 509, 549, 552, 566, 631, 636, 643, 655, 660, 661, 687, 700, 708, 711, 723, 738, 751, 762], "ζ = 1/2": [48, 50, 53, 63, 66, 74, 77, 95, 101, 112, 117, 120, 130, 139, 143, 144, 148, 152, 163, 172, 178, 190, 192, 204, 221, 221, 228, 235, 239, 244, 253, 258, 265, 277, 284, 291, 308, 312, 315, 332, 347, 355, 392, 452, 460, 460, 476, 477, 493, 499, 503, 508, 550, 555, 564, 633, 635, 640, 657, 660, 666, 684, 696, 707, 711, 722, 741, 756, 758]}, "(ζ, ζ, 0)": {"ζ = 0": [-6, 0, 0, 0, 85, 86, 92, 96, 102, 106, 107, 111, 113, 123, 141, 145, 150, 173, 175, 180, 186, 189, 190, 201, 209, 228, 230, 235, 236, 250, 257, 257, 264, 290, 293, 295, 296, 308, 322, 332, 345, 358, 392, 455, 455, 462, 471, 473, 491, 501, 505, 510, 549, 550, 568, 630, 637, 645, 652, 656, 660, 692, 702, 708, 709, 726, 736, 748, 764], "ζ = 1/12*": [-10, 17, 22, 37, 82, 82, 92, 96, 97, 105, 105, 119, 120, 124, 140, 144, 150, 170, 174, 179, 183, 186, 191, 201, 212, 229, 230, 235, 236, 249, 251, 262, 264, 288, 291, 294, 297, 309, 319, 334, 345, 357, 392, 454, 456, 463, 472, 474, 491, 500, 504, 510, 549, 551, 567, 630, 637, 644, 654, 657, 660, 690, 702, 707, 711, 725, 737, 750, 763], "ζ = 1/3*": [34, 34, 59, 69, 69, 69, 95, 99, 99, 117, 119, 119, 128, 135, 135, 143, 152, 152, 168, 172, 172, 190, 193, 193, 223, 223, 234, 234, 238, 242, 259, 259, 264, 271, 271, 296, 311, 311, 312, 345, 345, 346, 394, 451, 459, 459, 478, 478, 493, 501, 501, 507, 551, 559, 559, 636, 636, 636, 658, 658, 671, 682, 696, 696, 718, 718, 743, 757, 757], "ζ = 1/2": [48, 50, 53, 63, 66, 74, 77, 95, 101, 112, 117, 120, 130, 139, 143, 144, 148, 152, 163, 172, 178, 190, 192, 204, 221, 221, 228, 235, 239, 244, 253, 258, 265, 277, 284, 291, 308, 312, 315, 332, 347, 355, 392, 452, 460, 460, 476, 477, 493, 499, 503, 508, 550, 555, 564, 633, 635, 640, 657, 660, 666, 684, 696, 707, 711, 722, 741, 756, 758]}, "(0, 0, ζ)": {"ζ = 0": [0, 0, 0, 62, 85, 85, 92, 92, 104, 106, 106, 111, 111, 113, 141, 141, 147, 173, 175, 175, 189, 189, 192, 205, 209, 228, 230, 230, 236, 236, 257, 257, 264, 290, 290, 295, 295, 308, 308, 322, 348, 358, 358, 455, 455, 471, 471, 472, 491, 491, 505, 548, 549, 550, 550, 630, 630, 650, 652, 652, 660, 692, 708, 708, 726, 726, 732, 755, 764], "ζ = 1/4*": [40, 44, 69, 70, 89, 93, 97, 100, 103, 107, 107, 114, 115, 126, 137, 143, 145, 160, 164, 170, 179, 188, 194, 198, 217, 224, 226, 227, 236, 242, 251, 262, 264, 278, 279, 291, 291, 302, 313, 324, 351, 353, 358, 459, 460, 460, 475, 486, 494, 496, 517, 519, 530, 543, 564, 635, 636, 649, 652, 652, 670, 693, 698, 700, 724, 727, 730, 757, 761], "ζ = 1/2": [63, 63, 80, 80, 89, 89, 89, 102, 106, 106, 107, 115, 115, 133, 135, 135, 169, 169, 172, 172, 180, 185, 185, 202, 202, 221, 221, 237, 237, 238, 244, 244, 246, 260, 289, 289, 305, 305, 312, 312, 351, 351, 360, 456, 470, 470, 478, 478, 500, 506, 506, 520, 520, 527, 563, 644, 644, 648, 648, 648, 679, 691, 691, 693, 724, 724, 728, 755, 761]}}, "density_of_states": {"bin_width_cm-1": 40, "percent_of_modes": [1, 6, 10, 9, 9, 8, 8, 7, 4, 1, 0, 6, 7, 3, 1, 3, 6, 5, 6, 0], "percent_imaginary": "<0.1"}, "mean_frequency_cm-1": null, "zero_point_energy_meV_per_atom": null, "vibrational_entropy_J_per_K_mol_atoms": null, "isochoric_heat_capacity_J_per_K_mol_atoms": null}, "ground_state": {"method": "r²SCAN", "program": "our DFT code", "energy_above_hull_meV_per_atom": 0, "magnetic_order": "none"}, "notes_on_the_results": {"notes": ["The force constants are from frozen waves at 4 distinct wavevectors, on a superlattice that is at least 10 Å across. One more wave was calculated, where the interpolation was imaginary.", "It isn't settled whether any mode is imaginary. The lowest calculated mode is 7i cm⁻¹ at q = (1/8, 1/8, 0). That mode's stiffness is within the calculation's noise of zero. It has 52% of its kinetic energy on O, 21% on Ga and 21% on La. O moves furthest.", "The optical frequencies at Γ are without the shift of the longitudinal modes, which takes none above the highest.", "The sums over the modes don't count as values, since they need every mode to be real, which is in doubt. With every imaginary mode taken as a real one of the same size, the sums over the zone give a mean frequency of 347 cm⁻¹, a zero-point energy of 64.6 meV per atom, and at 298 K an entropy of 21.6 and a heat capacity of 19.2 J/(K·mol of atoms). The lowest gap in the spectrum runs from 394 to 451 cm⁻¹.", "The dispersion's lines are in the reciprocal axes of the conventional cell, and run from Γ up to the wave that doubles the primitive cell. A point with * is interpolated, which is least sure for the lowest branches, and can make a real mode imaginary. At ζ = 0 the longitudinal modes have their shift for that direction. A mode with * that lies below the lowest calculated one may be the interpolation's own error. Here the interpolation may well make the lowest modes too soft."]}, "run_times": {"this_property": ["Our DFT code, r²SCAN single point, 2 runs (23 atoms): 21 s (72 k-points) and 55 s (96 k-points) on 4 vCPUs (AMD EPYC).", "Our DFT code, r²SCAN single point, 146 runs: from 14 s (23 atoms, 72 k-points) to 7.8 min (184 atoms, 12 k-points) on 16 vCPUs, summing to 3.2 h.", "Our DFT code, r²SCAN DFPT permittivity and Born charges with their ground state (23 atoms, 72 k-points, further k-points of its own for the field's response): 26 s on 16 vCPUs (AMD EPYC).", "phonopy, phonon spectrum and thermal properties from given force constants (23 atoms): 6 s on 4 vCPUs (AMD EPYC).", "phonopy, phonon density of states from given force constants (23 atoms): 4 s on 4 vCPUs (AMD EPYC).", "phonopy, phonon dispersion from given force constants (23 atoms): 2 s on 4 vCPUs (AMD EPYC).", "Together these used 51 vCPU-hours."]}}